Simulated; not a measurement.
{"formula": "Ra3Os2O9", "space_group": "R-3m", "property": "effective masses", "method": {"name": "r²SCAN without spin–orbit coupling or phonons, as the bare bands' conductivity masses, averaged over each edge's carriers at 300 K", "program": "The DFT code and BoltzTraP2 26.3.1", "known_error": "Our tests don't cover masses that fail their checks, or that are from a gap under 0.1 eV."}, "notes": ["The remaining notes are on the crystal's structure and ground state.", "Nearly all the compounds of Ra from which the hull is built are copies of like elements' compounds, so a missing competing phase is likelier than usual.", "The ground state's band edges weren't searched for again with spin–orbit coupling, so its gap with that may be too wide. The ground state's two gaps alone don't show whether spin–orbit coupling has inverted the bands.", "The magnetic orders were compared without spin–orbit coupling, which is strong on Os, and can change which is lowest.", "r²SCAN can choose the wrong magnetic order, or give one to a crystal that really has none."], "caution": "Some of these results are doubtful; see the notes after them.", "structure": {"cell": {"a": 5.805, "c": 21.25}, "sites": [["Ra", "3a", 0, 0, 0], ["Ra", "6c", 0, 0, 0.2122], ["Os", "6c", 0, 0, 0.3894], ["O", "9e", 0.5, 0, 0], ["O", "18h", 0.1547, 0.8453, 0.5643]], "relaxed_in": "r²SCAN", "starting_structure": "a guess, made by putting other elements into another crystal's structure, with its cell estimated from like compounds, by learned potentials and a fit to DFT's volumes"}, "values": {"electron_mass_mₑ": null, "hole_mass_mₑ": null}, "ground_state": {"method": "r²SCAN", "program": "dft", "energy_above_hull_meV_per_atom": 0, "magnetic_order": "antiferromagnetic"}, "notes_on_the_results": {"notes": ["Carrier masses, by BoltzTraP2 on the DFT code's bands in r²SCAN without spin–orbit coupling, whose gap is 0.06 eV. They are averaged over the carriers in all of a band edge's valleys at 300 K, with one relaxation time, and over magnetic domains. The figures in these notes are only a guide, and aren't given as values.", "Electrons: 3.15 mₑ in the ab plane and 7.65 along c, with a harmonic mean of 3.91. Their density-of-states mass, with all bands and valleys, is 7.13 mₑ. At the edge's own wavevector, the next band of its spin lies 0.18 eV higher. Among the states within 0.1 eV of the edge, that vertical distance falls to about 0.01 eV.", "Holes: 2.46 mₑ in the ab plane and 4.19 along c, with a harmonic mean of 2.85. Their density-of-states mass, with all bands and valleys, is 4.04 mₑ. At the edge's own wavevector, the next band of its spin lies 0.12 eV lower. Among the states within 0.1 eV of the edge, that vertical distance falls to about 0.01 eV.", "The magnetic cell is twice as large as the crystal's primitive cell. That folds the bands, so the next band can be the same one, brought from another wavevector.", "With a gap under 0.1 eV the masses are unsure, since a slight error in the levels could close it, or change a light mass greatly.", "The remaining notes are on the crystal's structure and ground state.", "In its magnetic order, a distortion strains the crystal by up to 1.4% and shifts atoms by up to 0.04 Å, which is averaged out in the structure that is given.", "Without a U, the gap in r²SCAN of a compound with moments on an open d shell can be several times too narrow."]}, "run_times": {"this_property": ["r²SCAN single point with band energies, 5 runs (28 atoms, 108 k-points, spin-polarised): from 83 s (bands at 50 k-points) to 14 min (bands at 320 k-points) on 16 vCPUs (Intel Xeon), summing to 37 min.", "BoltzTraP2, band interpolation and Boltzmann transport (28 atoms, 12 bands, 564 irreducible k-points): 8 s on 4 vCPUs (Intel Xeon).", "Together these used 9.9 vCPU-hours."]}}